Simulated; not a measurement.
{"series": "The size of Si on a site of N in crystals with a gap, at the charge 0", "what_changes": "the host", "about": "These values are gathered from the members' own records, and the series may have further members that aren't given here. A pair of members is compared in the methods that have both. The methods disagree on it if two put it in opposite orders, each by more than any stated margin, and it's otherwise too close to tell if one is within that margin. Signs are counted likewise. A percentage is null where the mean size is within the margin. Agreement between methods doesn't show that they're right.", "quantities": [{"quantity": "the relaxation volume, in Å³", "methods_and_checks": ["Plane-wave PAW DFT, from supercells' stresses, with each method on its own lattice. Against measurements, and as a share of their mean size, HSE06 missed the volumes of 12 dopants in Si, Ge, GaAs and diamond by 20% on average, the pressure shifts of 16 levels in Si, Ge, GaAs and InP by 19%, and the traceless dipoles of 6 defects in Si and diamond by 26%, with every clear sign right. Most of those levels' shifts are largely the band's own. No other host was checked, and so no oxide or nitride."], "members": [{"member": "wurtzite AlN", "HSE06": 18.0, "DD-r²SCAN": 17.9, "r²SCAN": 18.2}, {"member": "wurtzite GaN", "HSE06": 17.4, "DD-r²SCAN": 17.2, "r²SCAN": 17.3}], "agreement": {"margin": 0.7, "all methods": {"on_each_member's_sign": {"agree": 2, "disagree": 0}, "on_each_pair's_order": {"agree": 0, "disagree": 0, "too_close_to_tell": 1}}, "DD-r²SCAN against HSE06": {"on_each_member's_sign": {"agree": 2, "disagree": 0}, "on_each_pair's_order": {"agree": 0, "disagree": 0, "too_close_to_tell": 1}, "mean_difference": -0.15, "mean_absolute_difference_as_percent_of_the_mean_size": 0.8, "mean_absolute_difference_in_changes_between_members_as_percent_of_their_mean_size": null}, "r²SCAN against HSE06": {"on_each_member's_sign": {"agree": 2, "disagree": 0}, "on_each_pair's_order": {"agree": 0, "disagree": 0, "too_close_to_tell": 1}, "mean_difference": 0.05, "mean_absolute_difference_as_percent_of_the_mean_size": 0.8, "mean_absolute_difference_in_changes_between_members_as_percent_of_their_mean_size": null}}}]}